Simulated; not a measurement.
{"material": "R-3m LaCuO₂(01-12) on R-3 ScCl₃(0001)", "family": "junctions of semiconductors and insulators", "design": {"substrate": "ScCl3", "film": "LaCuO2", "fit": 1}, "method": "One abrupt interface between two stoichiometric slabs in vacuum, at 0 K, with the film strained to the substrate. Indices are on the axes of each space group's standard setting. Each crystal was relaxed beforehand in r²SCAN+rVV10 in VASP. The learned potential PET-MAD ranked its faces and endings, and with D3 chose the arrangement, and but for magnetic metals and some other magnets set the film's thinning and inner displacements and each slab's far face, which DFT holds as they are. r²SCAN+rVV10 in our DFT code (PAW, 480 eV, dipole correction) relaxed up to 6 Å on each side of the interface, and the same atoms of each slab alone, for up to three pairs of endings. The values are those of the pair with the highest work of separation less the cost of its two cuts, which is the potential's less what the bare slabs gain in DFT. Band edges are those of the unstrained bulk crystals in HSE06, plus any spin–orbit shift from r²SCAN in VASP, lined up by the atoms' potentials in each slab's middle, and followed to the interface along any field there.", "check_against_measurements": {"summary": "The valence offsets were compared with published measurements on 103 pairs, whatever face was measured, and the conduction offsets on 40, many of them derived from measured gaps. They were 0.91 and 0.93 eV off (root mean square). Half of the valence offsets were within 0.38 eV, but 19 missed by over 1 eV, and the worst by 3.9 eV. Sorted afterwards, those with a face that is said to be made neutral by a partly filled plane, or with a warning of a field, did no better than predicting no change, and those with a gap of over 6 eV were about 1.2 eV off. The work and the dipole are unchecked. About a fifth of the library was added after this comparison: most of its magnets, ordered alloys and semimetals, every crystal of over 24 atoms, and those with Pr, Nd or a noble gas.", "properties": {"valence offset": {"bar": "missed, with a mean error in a change of 0.92 eV, against a bar of 0.35 and 1.76 for predicting no change", "least_change_taken_as_resolved": "0.95 eV"}, "conduction offset": {"bar": "missed, with a mean error in a change of 0.70 eV, against a bar of 0.35 and 1.42 for predicting no change", "least_change_taken_as_resolved": "0.95 eV"}}}, "known_limit": "Our DFT code often warns that a k-mesh, which is shifted off Γ, lacks the crystal's symmetry. For 107 bulk crystals with that warning, the HSE06 gaps were within 0.1 eV of VASP's. Its effect on the slabs is untested.", "warnings": ["Nothing tests how far the two crystals would react in time, or whether this interface could be grown. Other faces, endings or oxygen contents can give very different values."], "substrate": {"formula": "ScCl3", "space_group": "R-3", "lattice_lengths_A": [6.348, 6.348, 17.608], "face": "(0001)", "cells_in_the_ending": 1, "outer_planes_before_relaxing": "Cl₃, Sc₂ at 1.4 Å, Cl₃ at 2.8 Å", "on_the_relaxed_bare_face": "each element's outermost atom lies at a depth of 0.0 Å for Cl and 1.4 Å for Sc", "hse06_gap_eV": 5.15, "r2scan_rvv10_gap_without_spin_orbit_coupling_eV": 4.08, "spin_orbit_coupling_included": false, "bare_ionisation_energy_eV": 8.86, "bare_electron_affinity_eV": 3.7}, "film": {"formula": "LaCuO2", "space_group": "R-3m", "lattice_lengths_A": [3.832, 3.832, 16.906], "face": "(01-12)", "cells_in_the_ending": 1, "outer_planes_before_relaxing": "O, LaCu at 0.7 Å, O at 1.3 Å", "on_the_relaxed_bare_face": "each element's outermost atom lies at a depth of 0.0 Å for O, 0.5 Å for La and 0.5 Å for Cu", "note": "The lattice lengths are the unstrained crystal's, and the bare levels the strained film's.", "hse06_gap_eV": 3.82, "r2scan_rvv10_gap_without_spin_orbit_coupling_eV": 2.72, "spin_orbit_coupling_included": true, "bare_ionisation_energy_eV": 5.2, "bare_electron_affinity_eV": 1.39}, "fit": "3 cells of LaCuO₂(01-12) on 2 of ScCl₃(0001), with [01-1-1] along [1-210], in 69.8 Å² and 136 atoms; the film is strained by +4.9% and −4.3% in the plane and −1.0% along its normal", "values": {"valence_offset_eV": 3.37, "conduction_offset_eV": 2.04, "work_of_separation_J_per_m2": 0.31, "shortest_distance_across_A": 3.36, "interface_dipole_eV": -0.28, "alignment": "staggered (type II), with the lower conduction edge in ScCl₃ and the higher valence edge in LaCuO₂"}, "standard_errors": {}, "definitions": {"valence_offset_eV": "The film's valence edge less the substrate's.", "conduction_offset_eV": "The film's conduction edge less the substrate's.", "work_of_separation_J_per_m2": "The energy to part the interface into two relaxed slabs, with the film still strained.", "shortest_distance_across_A": "The shortest distance between an atom of the substrate and one of the film.", "interface_dipole_eV": "How far joining raises the film's levels against the substrate's, from where a common vacuum level puts them."}, "search": ["the learned potential PET-MAD, with D3's dispersion, relaxed 32 placings, and has a work of separation of 0.49 J/m² for this one", "ScCl₃ ends, before relaxing and in one cell of its face, in Cl₃, Sc₂ at 1.4 Å, Cl₃ at 2.8 Å", "LaCuO₂ ends, before relaxing and in one cell of its face, in O, LaCu at 0.7 Å, O at 1.3 Å"], "other_endings": [], "bonding": "shortest distance across 3.36 Å (O–Cl, the film's atom first); contacts within 1.17 times their covalent radii and 0.7 Å of both atoms' shortest: La–Cl 7.2 per nm² at 3.49–3.61 Å", "structure": {"cell_A": [[6.348, 0.0, 0.0], [0.0, 10.995, 0.0], [0.0, 0.0, 53.76]], "symbols": "Cl Cl Cl Sc Sc Cl Cl Cl Cl Cl Cl Sc Sc Cl Cl Cl Cl Cl Cl Sc Sc Cl Cl Cl Cl Cl Cl Sc Sc Cl Cl Cl Cl Cl Cl Sc Sc Cl Cl Cl Cl Cl Cl Sc Sc Cl Cl Cl Cl Cl Cl Sc Sc Cl Cl Cl Cl Cl Cl Sc Sc Cl Cl Cl O La Cu O O La Cu O O La Cu O O La Cu O O La Cu O O La Cu O O La Cu O O La Cu O O La Cu O O La Cu O O La Cu O O La Cu O O La Cu O O La Cu O O La Cu O O La Cu O O La Cu O O La Cu O", "substrate_atoms": 64, "positions_from_the_learned_potential_A": [[4.08, 3.67, 7.45], [4.31, 0.13, 7.45], [1.13, 1.7, 7.45], [3.17, 1.83, 8.87], [6.34, 0.0, 8.87], [2.26, 3.66, 10.28], [5.21, 1.71, 10.29], [2.04, 0.13, 10.28], [0.92, 1.83, 13.35], [4.3, 3.78, 13.35], [1.13, 5.38, 13.35], [3.17, 5.5, 14.77], [6.35, 3.67, 14.77], [5.43, 1.83, 16.18], [5.22, 5.38, 16.18], [2.05, 3.79, 16.18], [4.09, 0.0, 19.22], [1.13, 1.95, 19.22], [4.3, 3.54, 19.22], [6.35, 3.67, 20.64], [3.17, 1.83, 20.64], [5.43, 5.5, 22.05], [2.05, 3.55, 22.05], [5.22, 1.95, 22.05], [4.15, 3.66, 25.14], [4.29, 0.12, 25.08], [1.12, 1.76, 25.07], [3.15, 1.83, 26.47], [0.03, 10.99, 26.38], [2.3, 3.66, 27.94], [5.23, 1.65, 27.94], [2.03, 0.08, 27.86], [0.91, 9.16, 7.45], [1.13, 5.63, 7.45], [4.31, 7.2, 7.45], [6.34, 7.33, 8.87], [3.17, 5.5, 8.87], [5.43, 9.16, 10.28], [2.04, 7.21, 10.29], [5.22, 5.63, 10.28], [4.09, 7.33, 13.35], [1.13, 9.28, 13.35], [4.3, 10.88, 13.35], [-0.0, 11.0, 14.77], [3.17, 9.16, 14.77], [2.25, 7.33, 16.18], [2.05, 10.88, 16.18], [5.22, 9.28, 16.18], [0.92, 5.5, 19.22], [4.3, 7.45, 19.22], [1.13, 9.04, 19.22], [3.17, 9.16, 20.64], [6.35, 7.33, 20.64], [2.25, 10.99, 22.05], [5.22, 9.04, 22.05], [2.05, 7.45, 22.05], [0.94, 9.16, 25.01], [1.12, 5.55, 25.07], [4.29, 7.19, 25.07], [0.03, 7.33, 26.38], [3.15, 5.49, 26.47], [5.41, 9.15, 27.85], [2.03, 7.24, 27.86], [5.24, 5.66, 27.94], [3.98, 10.97, 46.31], [5.29, 1.81, 45.89], [2.25, 10.98, 45.84], [0.49, 3.64, 45.4], [5.41, 1.81, 43.53], [0.56, 10.97, 42.97], [3.7, 1.81, 42.9], [1.98, 1.81, 42.34], [0.5, 10.96, 40.53], [1.96, 1.81, 39.91], [5.13, 10.98, 39.91], [3.41, 3.66, 39.29], [1.77, 1.8, 37.48], [3.23, 10.98, 36.86], [0.05, 1.81, 36.85], [4.68, 1.83, 36.24], [3.16, 10.99, 34.45], [4.62, 1.83, 33.79], [1.44, 10.99, 33.85], [6.08, 3.66, 33.22], [4.61, 1.81, 31.4], [6.14, 10.98, 30.83], [2.84, 1.84, 31.07], [1.1, 1.84, 30.68], [3.98, 3.64, 46.31], [5.29, 5.48, 45.89], [2.25, 3.65, 45.84], [0.49, 7.31, 45.4], [5.41, 5.48, 43.53], [0.56, 3.64, 42.97], [3.7, 5.48, 42.9], [1.98, 5.47, 42.34], [0.5, 3.63, 40.53], [1.96, 5.48, 39.91], [5.13, 3.65, 39.91], [3.41, 7.33, 39.29], [1.77, 5.47, 37.48], [3.23, 3.65, 36.86], [0.05, 5.48, 36.85], [4.68, 5.49, 36.24], [3.15, 3.66, 34.45], [4.61, 5.48, 33.79], [1.44, 3.66, 33.83], [6.08, 7.32, 33.25], [4.61, 5.5, 31.4], [6.08, 3.65, 30.77], [2.84, 5.48, 31.06], [1.1, 5.46, 30.67], [3.98, 7.31, 46.31], [5.29, 9.14, 45.89], [2.25, 7.31, 45.84], [0.49, 10.97, 45.4], [5.41, 9.14, 43.53], [0.56, 7.31, 42.97], [3.7, 9.14, 42.9], [1.98, 9.14, 42.34], [0.5, 7.3, 40.53], [1.96, 9.14, 39.91], [5.13, 7.31, 39.91], [3.41, 10.99, 39.29], [1.77, 9.13, 37.48], [3.23, 7.31, 36.86], [0.05, 9.14, 36.85], [4.68, 9.16, 36.24], [3.16, 7.32, 34.45], [4.61, 9.15, 33.79], [1.44, 7.32, 33.86], [6.08, 10.98, 33.24], [4.63, 9.15, 31.39], [6.15, 7.32, 30.83], [2.87, 9.15, 31.03], [1.13, 9.15, 30.64]], "relaxed_positions_A": [[4.08, 3.67, 7.45], [4.31, 0.13, 7.45], [1.13, 1.7, 7.45], [3.17, 1.83, 8.87], [6.34, 0.0, 8.87], [2.26, 3.66, 10.28], [5.21, 1.71, 10.29], [2.04, 0.13, 10.28], [0.92, 1.83, 13.35], [4.3, 3.78, 13.35], [1.13, 5.38, 13.35], [3.17, 5.5, 14.77], [6.35, 3.67, 14.77], [5.43, 1.83, 16.18], [5.22, 5.38, 16.18], [2.05, 3.79, 16.18], [4.09, 0.0, 19.22], [1.13, 1.95, 19.22], [4.3, 3.54, 19.22], [6.35, 3.67, 20.64], [3.17, 1.83, 20.64], [5.43, 5.5, 22.05], [2.05, 3.55, 22.05], [5.22, 1.95, 22.05], [4.13, 3.66, 25.14], [4.3, 0.14, 25.07], [1.12, 1.76, 25.08], [3.15, 1.83, 26.52], [0.02, 10.99, 26.42], [2.29, 3.66, 27.96], [5.23, 1.66, 27.95], [2.03, 0.07, 27.87], [0.91, 9.16, 7.45], [1.13, 5.63, 7.45], [4.31, 7.2, 7.45], [6.34, 7.33, 8.87], [3.17, 5.5, 8.87], [5.43, 9.16, 10.28], [2.04, 7.21, 10.29], [5.22, 5.63, 10.28], [4.09, 7.33, 13.35], [1.13, 9.28, 13.35], [4.3, 10.88, 13.35], [0.0, 11.0, 14.77], [3.17, 9.16, 14.77], [2.25, 7.33, 16.18], [2.05, 10.88, 16.18], [5.22, 9.28, 16.18], [0.92, 5.5, 19.22], [4.3, 7.45, 19.22], [1.13, 9.04, 19.22], [3.17, 9.16, 20.64], [6.35, 7.33, 20.64], [2.25, 10.99, 22.05], [5.22, 9.04, 22.05], [2.05, 7.45, 22.05], [0.92, 9.16, 25.01], [1.13, 5.57, 25.08], [4.29, 7.18, 25.07], [0.02, 7.33, 26.42], [3.15, 5.49, 26.52], [5.4, 9.16, 27.86], [2.03, 7.25, 27.86], [5.24, 5.66, 27.95], [3.97, 10.97, 46.36], [5.28, 1.81, 45.95], [2.24, 10.98, 45.89], [0.48, 3.64, 45.45], [5.4, 1.81, 43.58], [0.55, 10.97, 43.02], [3.7, 1.81, 42.96], [1.98, 1.81, 42.4], [0.49, 10.97, 40.59], [1.95, 1.82, 39.97], [5.12, 10.98, 39.96], [3.4, 3.66, 39.35], [1.76, 1.8, 37.53], [3.22, 10.98, 36.91], [0.04, 1.81, 36.91], [4.67, 1.83, 36.29], [3.17, 10.99, 34.46], [4.62, 1.83, 33.85], [1.47, 10.99, 33.85], [6.1, 3.66, 33.23], [4.58, 1.81, 31.41], [6.14, 10.99, 30.88], [2.83, 1.83, 31.01], [1.11, 1.84, 30.56], [3.97, 3.64, 46.36], [5.28, 5.48, 45.95], [2.24, 3.65, 45.89], [0.48, 7.31, 45.45], [5.4, 5.48, 43.58], [0.55, 3.64, 43.02], [3.7, 5.48, 42.96], [1.98, 5.47, 42.4], [0.49, 3.64, 40.59], [1.95, 5.48, 39.97], [5.12, 3.65, 39.96], [3.4, 7.33, 39.35], [1.76, 5.47, 37.53], [3.22, 3.65, 36.91], [0.04, 5.48, 36.91], [4.67, 5.49, 36.29], [3.16, 3.66, 34.45], [4.62, 5.49, 33.85], [1.46, 3.66, 33.83], [6.11, 7.32, 33.26], [4.58, 5.5, 31.4], [6.08, 3.66, 30.84], [2.83, 5.49, 31.01], [1.11, 5.47, 30.56], [3.97, 7.31, 46.36], [5.28, 9.14, 45.95], [2.24, 7.31, 45.89], [0.48, 10.97, 45.45], [5.4, 9.14, 43.58], [0.55, 7.31, 43.02], [3.7, 9.14, 42.96], [1.98, 9.14, 42.4], [0.49, 7.3, 40.59], [1.95, 9.15, 39.97], [5.12, 7.31, 39.96], [3.4, 10.99, 39.35], [1.76, 9.13, 37.53], [3.22, 7.31, 36.91], [0.04, 9.14, 36.91], [4.67, 9.16, 36.29], [3.17, 7.32, 34.46], [4.63, 9.15, 33.85], [1.47, 7.32, 33.86], [6.11, 10.98, 33.26], [4.6, 9.15, 31.4], [6.14, 7.32, 30.88], [2.85, 9.15, 30.98], [1.13, 9.15, 30.53]], "largest_force_eV_per_A": 0.07}, "notes_on_the_results": {"warnings": ["In the slab of LaCuO₂, the elements' potentials have shifted from the bulk's by amounts that differ by 0.27 eV, and their mean places its edges."]}, "run_times": ["structure search with the learned potential PET-MAD and D3 (136 atoms): 129 s on 16 vCPUs (AMD EPYC).", "r²SCAN+rVV10 potentials and edges of a bulk crystal in our DFT code, 2 runs (4 to 8 atoms): 7 to 9 s each on 16 vCPUs (AMD EPYC, Intel Xeon).", "HSE06 band edges of a bulk crystal in our DFT code, 2 runs (4 to 8 atoms): 7 to 12 s each on 16 vCPUs (AMD EPYC).", "r²SCAN+rVV10 relaxation of a slab in our DFT code, 3 runs (64 to 136 atoms): 32 to 1,464 s each on 16 vCPUs (AMD EPYC, Intel Xeon).", "r²SCAN+rVV10 single point of a slab in our DFT code, 3 runs (64 to 136 atoms): 24 to 926 s each on 16 vCPUs (AMD EPYC, Intel Xeon)."]}